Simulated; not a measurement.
{"formula": "ScH2Br", "space_group": "R-3m", "property": "phonon spectrum", "method": {"name": "harmonic phonons by finite displacements in r²SCAN+rVV10", "program": "The DFT code for the forces and phonopy 4.13 for the interpolation, with our own scripts for the force constants and sums", "known_error": "In our tests of r²SCAN on insulators without moments, the highest optical frequency at Γ, without any longitudinal shift, was typically 1.3% from the measured one (91 crystals) and the entropy at 298 K 1.2% (62), with nine in ten within about 6 and 4%, but one soft polar mode was 30% too low."}, "notes": ["The force constants are from frozen waves at 4 distinct wavevectors, on a superlattice that is at least 6 Å across.", "The LO–TO splitting is from Born charges and ε∞ found by perturbation theory with r²SCAN.", "The optical frequencies at Γ are without the shift of the longitudinal modes.", "The sums over the modes are given whether or not the crystal survives to each temperature, and leave out anharmonicity and thermal expansion.", "An instability between the calculated wavevectors could be missed, as could a weak one to a uniform strain.", "The Debye temperature is that of a Debye spectrum with the same mean frequency, and can lie far from the usual one, which rests on the sound waves.", "The dispersion's lines are in the reciprocal axes of the conventional cell, and run from Γ up to the wave that doubles the primitive cell. A point with * is interpolated, which is least sure for the lowest branches, and can make a real mode imaginary. At ζ = 0 the longitudinal modes have their shift for that direction. On a superlattice under 10 Å across, a low mode with * can be off by half or more, as one was in our test of HfVGe.", "Wavevectors q are in the reciprocal axes of the conventional cell."], "caution": "Some of these results are doubtful; see the notes after them.", "values": {"has_imaginary_modes": null, "highest_frequency_cm-1": 1335, "optical_frequencies_at_gamma_cm-1": [59, 59, 124, 162, 162, 175, 175, 261, 323, 554, 554, 753, 788, 788, 858, 1230, 1230, 1243, 1243, 1248, 1268], "highest_longitudinal_frequency_at_gamma_cm-1": 1320, "frequencies_at_zone_boundary_cm-1": {"q = (0, 0, 3/2)": [17, 17, 40, 56, 56, 115, 162, 162, 174, 174, 273, 323, 554, 554, 757, 788, 788, 858, 1230, 1230, 1243, 1243, 1248, 1320], "q = (0, 1/2, 1)": [117, 120, 128, 140, 155, 157, 182, 187, 228, 248, 301, 317, 649, 652, 745, 903, 910, 984, 1143, 1221, 1225, 1251, 1324, 1329], "q = (1/2, 0, 1/2)": [118, 120, 134, 136, 154, 157, 182, 187, 228, 247, 301, 316, 650, 652, 745, 903, 910, 984, 1142, 1221, 1225, 1251, 1323, 1330]}, "dispersion_cm-1": {"(ζ, 0, 0)": {"ζ = 0": [0, 0, 0, 59, 59, 124, 162, 172, 175, 175, 261, 323, 554, 753, 788, 788, 816, 858, 1230, 1230, 1243, 1248, 1268, 1311], "ζ = 3/8*": [111, 113, 113, 131, 151, 155, 178, 185, 231, 257, 284, 302, 641, 662, 754, 892, 899, 984, 1148, 1225, 1226, 1249, 1325, 1331], "ζ = 3/4*": [83, 90, 94, 117, 129, 135, 170, 181, 232, 248, 263, 283, 610, 694, 775, 848, 881, 974, 1166, 1228, 1236, 1246, 1319, 1333], "ζ = 9/8*": [47, 51, 72, 79, 94, 116, 164, 177, 188, 211, 262, 303, 572, 728, 782, 805, 839, 916, 1198, 1230, 1244, 1245, 1300, 1315], "ζ = 3/2": [117, 120, 128, 140, 155, 157, 182, 187, 228, 248, 301, 317, 649, 652, 745, 903, 910, 984, 1143, 1221, 1225, 1251, 1324, 1329]}, "(ζ, ζ, 0)": {"ζ = 0": [0, 0, 0, 59, 59, 124, 162, 172, 175, 175, 261, 323, 554, 753, 788, 788, 816, 858, 1230, 1230, 1243, 1248, 1268, 1311], "ζ = 1/6*": [87, 105, 107, 123, 137, 139, 187, 190, 237, 253, 263, 276, 620, 716, 752, 822, 900, 995, 1161, 1210, 1248, 1253, 1318, 1332], "ζ = 1/4*": [120, 129, 134, 136, 147, 153, 216, 220, 236, 246, 284, 284, 608, 745, 760, 808, 891, 1023, 1151, 1185, 1258, 1264, 1319, 1319], "ζ = 1/3*": [138, 139, 139, 140, 146, 150, 228, 228, 254, 263, 272, 272, 594, 767, 790, 790, 858, 1034, 1162, 1162, 1269, 1269, 1313, 1314], "ζ = 1/2": [117, 120, 128, 140, 155, 157, 182, 187, 228, 248, 301, 317, 649, 652, 745, 903, 910, 984, 1143, 1221, 1225, 1251, 1324, 1329]}, "(0, 0, ζ)": {"ζ = 0": [0, 0, 0, 59, 59, 124, 162, 162, 175, 175, 273, 323, 554, 554, 757, 788, 788, 858, 1230, 1230, 1243, 1243, 1248, 1320], "ζ = 3/8*": [6, 6, 15, 59, 59, 122, 162, 162, 175, 175, 273, 323, 554, 554, 757, 788, 788, 858, 1230, 1230, 1243, 1243, 1248, 1320], "ζ = 3/4*": [12, 12, 28, 58, 58, 120, 162, 162, 175, 175, 273, 323, 554, 554, 757, 788, 788, 858, 1230, 1230, 1243, 1243, 1248, 1320], "ζ = 9/8*": [16, 16, 37, 56, 56, 116, 162, 162, 175, 175, 273, 323, 554, 554, 757, 788, 788, 858, 1230, 1230, 1243, 1243, 1248, 1320], "ζ = 3/2": [17, 17, 40, 56, 56, 115, 162, 162, 174, 174, 273, 323, 554, 554, 757, 788, 788, 858, 1230, 1230, 1243, 1243, 1248, 1320]}}, "density_of_states": {"bin_width_cm-1": 100, "percent_of_modes": [5, 27, 17, 1, 0, 1, 5, 7, 7, 4, 2, 5, 12, 8]}, "mean_frequency_cm-1": 602, "mean_frequency_by_element_cm-1": {"Sc": 232, "H": 1021, "Br": 136}, "debye_temperature_of_the_mean_frequency_K": 1156, "widest_gap_cm-1": 231, "branch_groups": [{"branches": 12, "range_cm-1": [0, 323], "kinetic_energy_percent": {"Br": 50, "Sc": 49}}, {"branches": 6, "range_cm-1": [554, 1034], "kinetic_energy_percent": {"H": 99}}, {"branches": 6, "range_cm-1": [1143, 1335], "kinetic_energy_percent": {"H": 100}}], "zero_point_energy_meV_per_atom": 112.0, "vibrational_free_energy_meV_per_atom": {"50 K": 112, "100 K": 110, "200 K": 102, "298 K": 87, "600 K": 16, "1000 K": -127}, "vibrational_entropy_J_per_K_mol_atoms": {"50 K": 1.2, "100 K": 4.8, "200 K": 11.4, "298 K": 16.6, "600 K": 28.6, "1000 K": 39.6}, "isochoric_heat_capacity_J_per_K_mol_atoms": {"50 K": 3.0, "100 K": 7.5, "200 K": 11.6, "298 K": 14.3, "600 K": 20.0, "1000 K": 22.8}, "isochoric_specific_heat_at_298_K_J_per_g_K": 0.451, "mean_on_site_force_constant_N_per_m": {"Sc": 172, "H": 66, "Br": 99}, "rms_displacement_along_one_axis_at_298_K_Å": null, "rms_displacement_along_one_axis_at_0_K_Å": null, "rms_displacement_by_axis_at_298_K_Å": null}, "structure": {"cell": {"a": 3.489, "c": 29.875}, "sites": [["Sc", "6c", 0, 0, 0.1173], ["H", "6c", 0, 0, 0.1855], ["H", "6c", 0, 0, 0.4566], ["Br", "6c", 0, 0, 0.2784]], "relaxed_in": "r²SCAN+rVV10", "starting_structure": "a guess, made by putting other elements into another crystal's structure, and relaxing or resizing it with learned potentials"}, "ground_state": {"method": "r²SCAN+rVV10", "program": "dft", "energy_above_hull_meV_per_atom": 0, "magnetic_order": "none"}, "notes_on_the_results": {"notes": ["The zone's boundary is listed only where a wave doubles the cell. The softest mode there has 62% of its kinetic energy on Br and 36% on Sc, and moves the atoms mostly perpendicular to c.", "A mode at Γ or on the zone's boundary is too soft, beside the calculation's noise, to be sure of its frequency or that it's real, so the displacements are unsettled and may be far off, and the sums at 50 to 200 K are less sure than the rest.", "The remaining notes are on the crystal's structure and ground state.", "In r²SCAN+rVV10, a gap as narrow as this crystal's is often half the real one, or less."]}, "run_times": {"this_property": ["r²SCAN+rVV10 single point (8 atoms, 784 k-points): 20 s on 4 vCPUs (Intel Xeon).", "r²SCAN+rVV10 single point, 28 runs: from 8 s (8 atoms, 784 k-points) to 40 s (16 atoms, 392 k-points) on 16 vCPUs, summing to 9.1 min.", "r²SCAN DFPT permittivity and Born charges with their ground state (8 atoms, 432 k-points, 1,024-point k-mesh for the density and further k-points of its own for the field's response): 20 s on 16 vCPUs (AMD EPYC).", "phonopy, phonon spectrum and thermal properties from given force constants (8 atoms): 2 s on 4 vCPUs (AMD EPYC).", "phonopy, phonon density of states from given force constants (8 atoms): 2 s on 4 vCPUs (AMD EPYC).", "phonopy, phonon dispersion from given force constants (8 atoms): 1 s on 4 vCPUs (AMD EPYC).", "Together these used 2.6 vCPU-hours."]}}